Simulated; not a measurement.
{"series": "Adsorption of the hydrides of Ge, As, Se and Br on amorphous HfO₂ with 6.7 F per nm²", "what_changes": "the element", "about": "These values are gathered from the members' own records, and the series may have further members that aren't given here. A pair of members is compared in the methods that have both. The methods disagree on it if two put it in opposite orders, each by more than any stated margin, and it's otherwise too close to tell if one is within that margin. Signs are counted likewise. A percentage is null where the mean size is within the margin. Agreement between methods doesn't show that they're right.", "quantities": [{"quantity": "adsorption energy, in eV", "methods_and_checks": ["Plane-wave PAW DFT, with one adsorbate in a periodic slab's cell. A learned potential proposed the poses, r²SCAN+rVV10 relaxed the best, and the other functionals took its lowest structure, which they relaxed again on metals and left as it was elsewhere, so another form may be lower in them. Each value is for the lowest structure found in which the adsorbate stays whole, counted from the clean slab and the free adsorbate, and is negative for binding. A member that reacted in every start, or in effect in its lowest structure, is missing. Reactions weren't searched for and no barrier was calculated, so a member with no remark on a lower product may be only metastable too. Members can also differ in their cell, as each one's coverage shows, and unlike surfaces in their slab's thickness and in how fully they're ended."], "members": [{"member": "GeH4", "note": "0.8 per nm²; H partly bonded to the surface's Hf at 2.50 Å, reaching below the outermost atoms; counted from a metastable form of the clean slab; its class is unchecked against measurements", "r²SCAN+rVV10": -0.49, "rev-vdW-DF2": -0.39, "RPBE-D3": -0.47, "HSE06-D3": -0.59, "ωB97M-V": -0.54}, {"member": "AsH3", "note": "0.8 per nm²; As bonded to the surface's Hf at 2.92 Å, with 1 Hf–F bond of the slab opened; counted from a metastable form of the clean slab; its class is unchecked against measurements", "r²SCAN+rVV10": -0.72, "rev-vdW-DF2": -0.58, "RPBE-D3": -0.6, "HSE06-D3": -0.82, "ωB97M-V": -0.69}, {"member": "HBr", "note": "0.8 per nm²; Br bonded to the surface's Hf at 2.82 Å, hydrogen-bonded, with 1 Hf–F bond of the slab opened; counted from a metastable form of the clean slab; the search also met a lower product of a reaction, at -1.50 eV in r²SCAN+rVV10; its class is unchecked against measurements", "r²SCAN+rVV10": -0.65, "rev-vdW-DF2": -0.5, "RPBE-D3": -0.45, "HSE06-D3": -0.67, "ωB97M-V": -0.47}], "agreement": {"margin": 0.05, "all methods": {"on_each_member's_sign": {"agree": 3, "disagree": 0}, "on_each_pair's_order": {"agree": 2, "disagree": 1}}, "rev-vdW-DF2 against r²SCAN+rVV10": {"on_each_member's_sign": {"agree": 3, "disagree": 0}, "on_each_pair's_order": {"agree": 3, "disagree": 0}, "mean_difference": 0.13, "mean_absolute_difference_as_percent_of_the_mean_size": 21.0, "mean_absolute_difference_in_changes_between_members_as_percent_of_their_mean_size": 21.7}, "RPBE-D3 against r²SCAN+rVV10": {"on_each_member's_sign": {"agree": 3, "disagree": 0}, "on_each_pair's_order": {"agree": 2, "disagree": 0, "too_close_to_tell": 1}, "mean_difference": 0.113, "mean_absolute_difference_as_percent_of_the_mean_size": 18.3, "mean_absolute_difference_in_changes_between_members_as_percent_of_their_mean_size": 78.3}, "HSE06-D3 against r²SCAN+rVV10": {"on_each_member's_sign": {"agree": 3, "disagree": 0}, "on_each_pair's_order": {"agree": 3, "disagree": 0}, "mean_difference": -0.0733, "mean_absolute_difference_as_percent_of_the_mean_size": 11.8, "mean_absolute_difference_in_changes_between_members_as_percent_of_their_mean_size": 34.8}, "ωB97M-V against r²SCAN+rVV10": {"on_each_member's_sign": {"agree": 3, "disagree": 0}, "on_each_pair's_order": {"agree": 2, "disagree": 1}, "mean_difference": 0.0533, "mean_absolute_difference_as_percent_of_the_mean_size": 14.0, "mean_absolute_difference_in_changes_between_members_as_percent_of_their_mean_size": 100.0}}}]}